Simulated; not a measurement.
{"formula": "Mn3S4", "space_group": "P-1", "property": "Bader charges", "method": {"name": "r²SCAN, with Bader's analysis of the density", "program": "our DFT code", "known_error": "In our tests on over 100 crystals, our DFT code's and VASP's mean charges of an element differed by 0.01 e in the median, and by about 0.3 e at most, in perchlorates, where our DFT code's match a calculation with all the electrons."}, "notes": ["Sites are numbered by element in the order of the structure's list, and are given only where an element's atoms differ by 0.05 e or more.", "A Bader charge is not an oxidation state: in a salt it's usually smaller, and in an alloy it also counts how the atoms share the space.", "Our own script averages the atoms' charges, and gives any maximum of the density on a bond between two like atoms of a non-metal or metalloid to those atoms.", "Electrons between the atoms, as in an electride, count as an atom's unless the density has a maximum there.", "The remaining notes are on the crystal's structure and ground state.", "r²SCAN can give a metal moments that are too large, or that the real one lacks, and can choose the wrong order.", "r²SCAN's large moments on Mn made several metals' volumes over 5% too large in our tests."], "caution": "The crystal's structure or ground state is in some doubt; see the notes after the results.", "values": {"mean_charges_e": {"Mn": 1.29, "S": -0.97}, "charges_of_unlike_sites_e": {"S1": -0.97, "S2": -1.02, "S3": -0.93, "S4": -0.96}, "mean_basin_volumes_Å3": {"Mn": 10.8, "S": 25.2}}, "structure": {"cell": {"a": 3.779, "b": 9.234, "c": 9.318, "alpha": 61.44, "beta": 88, "gamma": 89.21}, "sites": [["Mn", "2i", 0.2227, 0.472, 0.1548], ["Mn", "2i", 0.2345, 0.6519, 0.3847], ["Mn", "2i", 0.2358, 0.8692, 0.9814], ["S", "2i", 0.153, 0.3319, 0.8287], ["S", "2i", 0.2784, 0.359, 0.4438], ["S", "2i", 0.2838, 0.9605, 0.1762], ["S", "2i", 0.2864, 0.6801, 0.8716]], "relaxed_in": "r²SCAN", "starting_structure": "a guess, made by putting other elements into another crystal's structure, and relaxing or resizing it with learned potentials"}, "ground_state": {"method": "r²SCAN", "program": "our DFT code", "energy_above_hull_meV_per_atom": 76, "magnetic_order": "antiferromagnetic"}, "notes_on_the_results": {"notes": ["The basins leave out 7% of the cell, where the density is under 0.001 electrons per bohr³.", "The remaining notes are on the crystal's structure and ground state.", "The crystal's relaxation began in space group P6_3/m with 14 atoms in the primitive cell, and didn't keep that symmetry.", "Another structure of this formula, one built by analogy with a form of V₃S₄, in space group P-1 too but 10% smaller in volume, lies 54 meV per atom below the crystal.", "Against the structure on which the magnetic orders were first compared, the lowest one's relaxation strains the crystal by up to 4.3% and shifts atoms by up to 0.36 Å.", "The ground state's bands, in r²SCAN, touch or overlap only slightly, and that functional can close a real gap."]}, "run_times": {"this_property": ["Our DFT code, r²SCAN single point with Bader charges (28 atoms, 189 k-points, spin-polarised): 4.1 min on 16 vCPUs (AMD EPYC)."]}}